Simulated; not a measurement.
{"series": "The wires of Ti (hcp) along [10-10]", "what_changes": "the diameter, and with it the cross-section's shape and any surplus element", "about": "These values are gathered from the members' own records, and the series may have further members that aren't given here. A pair of members is compared in the methods that have both. The methods disagree on it if two put it in opposite orders, each by more than any stated margin, and it's otherwise too close to tell if one is within that margin. Signs are counted likewise. A percentage is null where the mean size is within the margin. Agreement between methods doesn't show that they're right.", "quantities": [{"quantity": "the ballistic conductance per area along [10-10], in 1/(fΩ m²)", "methods_and_checks": ["Plane-wave DFT in VASP, for perfect, free-standing cuts through the crystal, relaxed in r²SCAN in their shortest repeat, and scaled to each other method's lattice. Sizes are nominal. The ballistic conductance counts the open channels at 300 K, and isn't a resistivity. It hasn't been checked against measurements."], "members": [{"member": "0.42 nm, of Ti4", "note": "It has moments in r²SCAN, unlike the bulk in these runs. r²SCAN tends to overestimate a metal's moments, so they may be too large or spurious. In r²SCAN a start from larger moments didn't settle or gave no result.", "r²SCAN": 1.71, "PBEsol": 2.24, "RPBE": 2.22}, {"member": "0.59 nm, of Ti8", "note": "An atom moved by 0.8 Å from the ideal cut, so this has partly rebuilt itself, and may no longer have the named faces or the crystal's packing. It has moments in r²SCAN, unlike the bulk in these runs. r²SCAN tends to overestimate a metal's moments, so they may be too large or spurious. In r²SCAN a start from larger moments didn't settle or gave no result.", "r²SCAN": 0.283, "PBEsol": 0.492, "RPBE": 0.316}, {"member": "0.78 nm, of Ti14", "note": "An atom moved by 1.4 Å from the ideal cut, so this has partly rebuilt itself, and may no longer have the named faces or the crystal's packing. A start with moments didn't settle or gave no result, so a lower magnetic state may be missed. It has moments in r²SCAN, unlike the bulk in these runs. r²SCAN tends to overestimate a metal's moments, so they may be too large or spurious. The methods differ by over half on the largest moment, which is part of their spread. In r²SCAN a start from larger moments didn't settle or gave no result.", "r²SCAN": 0.657, "PBEsol": 0.83, "RPBE": 0.779}, {"member": "1.02 nm, of Ti24", "note": "It has moments in r²SCAN, unlike the bulk in these runs. r²SCAN tends to overestimate a metal's moments, so they may be too large or spurious. In r²SCAN a start from larger moments didn't settle or gave no result.", "r²SCAN": 0.246, "PBEsol": 0.485, "RPBE": 0.377}], "agreement": {"margin": 0.02, "all methods": {"on_each_member's_sign": {"agree": 4, "disagree": 0}, "on_each_pair's_order": {"agree": 5, "disagree": 1}}, "PBEsol against r²SCAN": {"on_each_member's_sign": {"agree": 4, "disagree": 0}, "on_each_pair's_order": {"agree": 5, "disagree": 0, "too_close_to_tell": 1}, "mean_difference": 0.288, "mean_absolute_difference_as_percent_of_the_mean_size": 39.7, "mean_absolute_difference_in_changes_between_members_as_percent_of_their_mean_size": 23.1}, "RPBE against r²SCAN": {"on_each_member's_sign": {"agree": 4, "disagree": 0}, "on_each_pair's_order": {"agree": 5, "disagree": 1}, "mean_difference": 0.199, "mean_absolute_difference_as_percent_of_the_mean_size": 27.5, "mean_absolute_difference_in_changes_between_members_as_percent_of_their_mean_size": 30.2}}}, {"quantity": "the excess energy over the bulk and any surplus element, for the nominal surface, in J/m²", "methods_and_checks": ["Plane-wave DFT in VASP, for perfect, free-standing cuts through the crystal, relaxed in r²SCAN in their shortest repeat, and scaled to each other method's lattice. Sizes are nominal. The ballistic conductance counts the open channels at 300 K, and isn't a resistivity. It hasn't been checked against measurements."], "members": [{"member": "0.42 nm, of Ti4", "note": "It has moments in r²SCAN, unlike the bulk in these runs. r²SCAN tends to overestimate a metal's moments, so they may be too large or spurious. In r²SCAN a start from larger moments didn't settle or gave no result.", "r²SCAN": 2.23, "PBEsol": 2.43, "RPBE": 1.99}, {"member": "0.59 nm, of Ti8", "note": "An atom moved by 0.8 Å from the ideal cut, so this has partly rebuilt itself, and may no longer have the named faces or the crystal's packing. It has moments in r²SCAN, unlike the bulk in these runs. r²SCAN tends to overestimate a metal's moments, so they may be too large or spurious. In r²SCAN a start from larger moments didn't settle or gave no result.", "r²SCAN": 2.11, "PBEsol": 2.19, "RPBE": 1.82}, {"member": "0.78 nm, of Ti14", "note": "An atom moved by 1.4 Å from the ideal cut, so this has partly rebuilt itself, and may no longer have the named faces or the crystal's packing. A start with moments didn't settle or gave no result, so a lower magnetic state may be missed. It has moments in r²SCAN, unlike the bulk in these runs. r²SCAN tends to overestimate a metal's moments, so they may be too large or spurious. The methods differ by over half on the largest moment, which is part of their spread. In r²SCAN a start from larger moments didn't settle or gave no result.", "r²SCAN": 2.03, "PBEsol": 2.05, "RPBE": 1.74}, {"member": "1.02 nm, of Ti24", "note": "It has moments in r²SCAN, unlike the bulk in these runs. r²SCAN tends to overestimate a metal's moments, so they may be too large or spurious. In r²SCAN a start from larger moments didn't settle or gave no result.", "r²SCAN": 2.16, "PBEsol": 2.26, "RPBE": 1.89}], "agreement": {"margin": 0.03, "all methods": {"on_each_member's_sign": {"agree": 4, "disagree": 0}, "on_each_pair's_order": {"agree": 6, "disagree": 0}}, "PBEsol against r²SCAN": {"on_each_member's_sign": {"agree": 4, "disagree": 0}, "on_each_pair's_order": {"agree": 6, "disagree": 0}, "mean_difference": 0.1, "mean_absolute_difference_as_percent_of_the_mean_size": 4.7, "mean_absolute_difference_in_changes_between_members_as_percent_of_their_mean_size": 86.2}, "RPBE against r²SCAN": {"on_each_member's_sign": {"agree": 4, "disagree": 0}, "on_each_pair's_order": {"agree": 6, "disagree": 0}, "mean_difference": -0.272, "mean_absolute_difference_as_percent_of_the_mean_size": 12.8, "mean_absolute_difference_in_changes_between_members_as_percent_of_their_mean_size": 26.2}}}]}